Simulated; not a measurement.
{"property": "segregation of a dopant, solute or vacancy to a planar fault", "host": "AlSb", "host_structure": "zinc-blende", "fault": "intrinsic stacking fault on (1 1 1)", "guest": "As on a site of Al, neutral", "series": ["Guests on sites of Al at the intrinsic stacking fault on (1 1 1) in zinc-blende AlSb"], "definition": "A segregation energy is that of the cell with the guest at a site, less that with it at the reference, 13.8 Å from the fault's middle. A negative one means that the fault binds the guest. The record is for this charge alone, which needn't be the stable one.", "method": "r²SCAN in VASP 6.6.1, with plane waves and PAW, in a fixed periodic cell of 192 sites, in which the faults lie 29 Å apart and the guest 15.1 Å from its images. The learned potential PET-MAD, which knows no charge, relaxed 20 starts, with the guest or its neighbours pushed off each site. r²SCAN relaxed every atom, from each ideal site, and from six pushes of the guest or a neighbour, shaken and without symmetry. It took the PAW files Sb_GW, Al and As, and our own optimiser moved the atoms. Any Bader charges are critic2's, on VASP's grid, and any moments are within the PAW spheres. The plane waves had a cutoff of 350 eV, with Gaussian smearing of 0.01 eV, and energies are taken to zero width. The k-mesh was 2×2×1, shifted off Γ. Each final structure was run with and without spin, unless it had closed shells and a gap of over 0.4 eV, and the lower state kept. HSE06 and PBEsol repeated the main sites as single points on r²SCAN's structures, at 350 and 350 eV. The structures were scaled by 0.998 for PBEsol, which brings the pure host to that functional's own volume. HSE06 began from r²SCAN's spin, at the one k-point (¼, ¼, ¼) and with a coarser grid for the orbitals, and its energies add r²SCAN's change from those to its own mesh and grid. There is no spin–orbit coupling, and no vibration or temperature. Neighbours are listed out to 3.26 Å, or to 1.22 times the nearest one's distance if that is more. The clean fault's and the perfect crystal's values are from smaller cells, with their own meshes and cutoffs.", "known_errors": "No segregation energy has been checked against a measurement. Wider or longer cells moved ten guests' energies by 0.003 eV (3%) on average, and at most by 0.019. A search with about three times the starts, and harder shakes, changed one of 32 cases drawn at random by over 0.01 eV: an interstitial H, by 0.08. None of those guests had a lone pair. Any checks and tests that are quoted were made in another program, our DFT code, on like cells. On 33 cases in semiconductors, the two programs' segregation energies differed on average by 0.005 eV (2%) in r²SCAN and 0.004 (2%) in HSE06, and at most by 0.04 of 1.5 eV.", "segregation_energy_on_the_site_nearest_the_fault's_middle_eV": {"r2SCAN": -0.127, "HSE06": -0.116, "PBEsol": -0.129}, "agreement": "The methods agree on the sign. They span 0.013, or 10% of their mean size.", "sites": [{"height_ang": 0.45, "segregation_energy_eV": {"r2SCAN": -0.127, "HSE06": -0.116, "PBEsol": -0.129}, "r2SCAN": {"without_the_guest": {"stacking": "hexagonal", "neighbours_ang": "3 Sb at 2.679, 1 Sb at 2.688"}, "neighbours_ang": "2 Sb at 2.797, 2 Sb at 2.802", "move_off_the_site_ang": 0.01, "bader_charge_e": -0.1, "gap_on_a_mesh_that_misses_the_band_edges_eV": 1.08}}, {"height_ang": -3.14, "segregation_energy_eV": {"r2SCAN": -0.029, "HSE06": -0.03, "PBEsol": -0.028}, "r2SCAN": {"without_the_guest": {"stacking": "hexagonal", "neighbours_ang": "3 Sb at 2.678, 1 Sb at 2.688"}, "neighbours_ang": "3 Sb at 2.794, 1 Sb at 2.813", "move_off_the_site_ang": 0.0, "bader_charge_e": -0.1, "gap_on_a_mesh_that_misses_the_band_edges_eV": 1.01}}, {"height_ang": 4.03, "segregation_energy_eV": {"r2SCAN": -0.067}, "r2SCAN": {"without_the_guest": {"stacking": "cubic", "neighbours_ang": "4 Sb at 2.676"}, "neighbours_ang": "1 Sb at 2.785, 3 Sb at 2.800", "move_off_the_site_ang": 0.02, "bader_charge_e": -0.1, "gap_on_a_mesh_that_misses_the_band_edges_eV": 1.07}}, {"height_ang": 11.17, "segregation_energy_eV": {"r2SCAN": -0.003}, "r2SCAN": {"without_the_guest": {"stacking": "cubic", "neighbours_ang": "4 Sb at 2.676"}, "neighbours_ang": "3 Sb at 2.795, 1 Sb at 2.800", "move_off_the_site_ang": 0.0, "bader_charge_e": -0.1, "gap_on_a_mesh_that_misses_the_band_edges_eV": 1.01}}, {"height_ang": -13.85, "role": "the reference", "stands_at_eV": 0.0, "r2SCAN": {"without_the_guest": {"stacking": "cubic", "neighbours_ang": "4 Sb at 2.676"}, "neighbours_ang": "3 Sb at 2.795, 1 Sb at 2.801", "move_off_the_site_ang": 0.0, "bader_charge_e": -0.1, "gap_on_a_mesh_that_misses_the_band_edges_eV": 1.02}}], "change_in_the_fault's_energy_for_each_percent_of_those_sites_mJ_per_m2": {"about": "It's an estimate for dilute guests spread at random, with no segregation. One part sums the energies on the 3 atomic planes of Al nearest the fault, and is uncertain by about 0.1, from the reference alone. The other is from the fault's own stress, as each per cent changes the lattice by +0.045%, taken as alike along all axes.", "r2SCAN": -1.9, "its_parts": {"from_the_sites": -2.2, "from_the_lattice": 0.2}}, "relaxation_volume_at_the_reference_from_the_cell's_pressure_r2SCAN_ang3": 7.9, "clean_fault_r2SCAN": {"energy_mJ_per_m2": 29.4, "expansion_along_the_normal_ang": 0.032, "volume_for_each_site_ang3": 29.55}, "perfect_crystal_r2SCAN": {"space_group": "F-43m (216)", "unstrained_cell_to_which_the_indices_refer": {"a_ang": 6.181, "b_ang": 6.181, "c_ang": 6.181, "alpha": 90.0, "beta": 90.0, "gamma": 90.0}, "bulk_modulus_at_fixed_shape_and_sites_GPa": 56, "unstrained_gap_on_its_own_denser_mesh_eV": 1.49}, "structures_r2SCAN": {"about": "The atoms are those nearest the guest, in Å from it, with z along the fault's normal.", "cell_ang": [[13.112, -7.57, 0.0], [0.0, 15.14, 0.0], [0.0, 0.0, 28.58]], "at_a_height_of_0.45_ang": ["As 0.000 0.000 0.000", "Sb -0.002 2.639 -0.922", "Sb -2.290 -1.320 -0.922", "Sb 2.290 -1.322 -0.924", "Sb -0.001 0.002 2.803", "Al 2.204 3.804 0.017", "Al 4.398 0.008 0.016", "Al -2.193 -3.812 0.016", "Al 2.191 -3.813 0.016", "Al -2.207 3.804 0.017", "Al -0.001 2.537 -3.594", "Al -4.400 0.008 0.016", "Al -2.200 -1.270 -3.594", "Al 2.199 -1.270 -3.595", "Al -2.207 -1.273 3.592", "Al 2.203 -1.272 3.594", "Al -0.001 2.546 3.596", "Sb -0.001 -0.001 -4.457"], "at_the_reference": ["As 0.000 0.000 0.000", "Sb -2.280 1.315 -0.936", "Sb -0.002 -2.633 -0.936", "Sb 2.281 1.318 -0.937", "Sb -0.002 0.000 2.801", "Al 4.390 -0.006 0.003", "Al 2.200 -3.799 0.004", "Al -2.190 3.805 0.004", "Al 2.190 3.806 0.004", "Al -4.391 -0.007 0.005", "Al -2.202 -3.800 0.004", "Al 2.201 -1.271 3.585", "Al -0.001 2.544 3.586", "Al -2.204 -1.272 3.586", "Al -2.191 1.265 -3.597", "Al 2.193 1.265 -3.598", "Al 0.000 -2.531 -3.597"]}, "run_times": ["r²SCAN relaxation of the perfect crystal, in VASP (2 atoms): 139 s on 16 vCPUs (AMD EPYC).", "r²SCAN relaxation of a fault, with single points of it and of the perfect crystal, in VASP (16 atoms): 606 s on 32 vCPUs (AMD EPYC).", "a search of a guest's sites and forms on the learned potential PET-MAD (192 atoms): 95 s on 16 vCPUs (AMD EPYC).", "r²SCAN runs of the wide cell without a guest, in VASP, 2 runs (192 atoms): 1,390 to 4,555 s each on 32 vCPUs (AMD EPYC).", "r²SCAN relaxation and single point of a guest at one site, in VASP, 35 runs (192 atoms): 2,585 to 6,442 s each on 32 vCPUs (AMD EPYC, Intel Xeon).", "HSE06 single points on r²SCAN's structures, in VASP, 3 runs (192 atoms): 2,398 to 3,040 s each on 32 vCPUs (AMD EPYC).", "PBEsol search for the perfect crystal's volume, in VASP (2 atoms): 26 s on 16 vCPUs (AMD EPYC).", "PBEsol single points on r²SCAN's structures, in VASP, 3 runs (192 atoms): 398 to 579 s each on 32 vCPUs (AMD EPYC)."]}